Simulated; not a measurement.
{"material": "P4/mmm TiAlN₂(001) [rock salt (100)] on R3m InGaZnO₄(11-20)", "family": "metals on semiconductors and insulators", "design": {"substrate": "InGaZnO4", "film": "TiAlN2", "fit": 1}, "method": "One abrupt interface between two stoichiometric slabs in vacuum, at 0 K, with the film strained to the substrate. Indices are on the axes of each space group's standard setting. Each crystal was relaxed beforehand in r²SCAN+rVV10 in VASP. The learned potential PET-MAD ranked its faces and endings, and with D3 chose the arrangement, and but for magnetic metals and some other magnets set the film's thinning and inner displacements and each slab's far face, which DFT holds as they are. r²SCAN+rVV10 in our DFT code (PAW, 480 eV, dipole correction) relaxed up to 6 Å on each side of the interface, and the same atoms of each slab alone, for up to three pairs of endings. The values are those of the pair with the highest work of separation less the cost of its two cuts, which is the potential's less what the bare slabs gain in DFT. Band edges are those of the unstrained bulk crystals in HSE06, plus any spin–orbit shift from r²SCAN in VASP, lined up by the atoms' potentials in each slab's middle, and followed to the interface along any field there.", "check_against_measurements": {"summary": "The barriers were compared with published measurements on 249 pairs, whatever face was measured and with a pair's two barriers related by its measured gap, and were 0.45 eV off for electrons and 0.53 for holes (root mean square), with the largest misses on wide gaps. Their differences between two substrates under one metal beat predicting none, though for electrons only narrowly without the gaps of over 5 eV, but those between two metals on one substrate didn't: they were 0.44 eV off against 0.38, though 70% of those measured at 0.2 eV or more had the right sign. The works were compared with those of 62 pairs, mostly from liquid drops on ceramics or glass and then raised by 28% (the median by which the solid metals' calculated surface energies exceed their liquids' measured surface tensions), and were 0.76 J/m² too high on average, most of all on nitrides, SiC and diamond, and their differences were worse than predicting none (1.04 against 0.54 J/m²). The dipole is unchecked. Where two metals' barriers were calculated to differ by 0.65 eV or more, the measured difference was typically a third of that, so a ranking of metals is the calculation's, and may not hold in real contacts. The 25 electron barriers that were calculated at 0.6 eV or less, with 1.5 eV or more for holes, were 0.5 eV too low on average. About a fifth of the library was added after this comparison: most of its magnets, ordered alloys and semimetals, every crystal of over 24 atoms, and those with Pr, Nd or a noble gas. Eleven electron barriers with those metals, seven of them Cr's, were then 0.77 eV off, or 0.43 without Cr on BN, which was 2.2 eV too low. Three more were stopped unfinished.", "properties": {"electron barrier": {"bar": "missed, with an error in a change of substrate of 0.63 eV, against a bar of 0.40 and 1.31 for predicting no change", "least_change_taken_as_resolved": "0.65 eV"}, "hole barrier": {"bar": "missed, with an error in a change of substrate of 0.80 eV, against a bar of 0.40 and 1.71 for predicting no change", "least_change_taken_as_resolved": "0.8 eV"}}, "failed": {"a barrier's change between two metals on one substrate": "an error of 0.44 eV, against a bar of 0.40 and 0.38 for predicting no change", "work of separation": "an error in a change of 1.04 J/m², against a bar of 0.45 and 0.54 for predicting no change"}}, "known_limit": "Against measurements of liquid metals on crystals with a gap, this method's works of separation did worse than predicting no change. They are those of ideal, clean faces, and can be many times the measured ones, above all on diamond, SiC and nitrides. Our DFT code often warns that a k-mesh, which is shifted off Γ, lacks the crystal's symmetry. For 107 bulk crystals with that warning, the HSE06 gaps were within 0.1 eV of VASP's. Its effect on the slabs is untested.", "warnings": ["Under this face, TiAlN₂'s ordered cell has planes with unlike shares of Al and Ti, where a random alloy's are alike. So its bare levels and the values belong to this ordering and ending, and needn't be the alloy's.", "InGaZnO₄ is a small ordered cell, which stands for a crystal whose mixed atoms are usually disordered. Its gap and band edges may differ from a random one's by a few tenths of an eV.", "TiAlN₂ is a small ordered cell, which stands for a crystal whose mixed atoms are usually disordered.", "Nothing tests how far the two crystals would react in time, or whether this interface could be grown. Other faces, endings or oxygen contents can give very different values."], "caution": "Some of these results are doubtful; see the notes after them.", "substrate": {"formula": "InGaZnO4", "space_group": "R3m", "lattice_lengths_A": [3.31, 3.31, 25.721], "face": "(11-20)", "cells_in_the_ending": 1, "outer_planes_before_relaxing": "InGaZnO₄, InGaZnO₄ at 1.7 Å", "on_the_relaxed_bare_face": "each element's outermost atom lies at a depth of 0.0 Å for O, 0.3 Å for In, 0.3 Å for Ga and 0.4 Å for Zn", "hse06_gap_eV": 2.99, "r2scan_rvv10_gap_without_spin_orbit_coupling_eV": 1.71, "spin_orbit_coupling_included": true, "bare_ionisation_energy_eV": 7.15, "bare_electron_affinity_eV": 4.16}, "film": {"formula": "TiAlN2", "space_group": "P4/mmm", "lattice_lengths_A": [2.923, 2.923, 4.207], "face": "(001)", "cells_in_the_ending": 1, "outer_planes_before_relaxing": "TiN, AlN at 2.1 Å", "on_the_relaxed_bare_face": "each element's outermost atom lies at a depth of 0.0 Å for N, 0.0 Å for Ti and 2.1 Å for Al", "note": "The lattice lengths are the unstrained crystal's, and the bare levels the strained film's.", "bare_work_function_eV": 1.67}, "fit": "12 cells of TiAlN₂(001) on 2 of InGaZnO₄(11-20), with [100] along [1-10-1], in 98.3 Å² and 298 atoms; the film is strained by +0.9% and −5.0% in the plane and +1.9% along its normal", "values": {"electron_barrier_eV": -0.21, "hole_barrier_eV": 3.2, "work_of_separation_J_per_m2": 2.19, "shortest_distance_across_A": 1.79, "interface_dipole_eV": -2.27}, "standard_errors": {"work_of_separation_J_per_m2": 0.13, "electron_barrier_eV": 0.26, "hole_barrier_eV": 0.26, "interface_dipole_eV": 0.57, "shortest_distance_across_A": 0.01}, "definitions": {"electron_barrier_eV": "The substrate's conduction edge less the Fermi level.", "hole_barrier_eV": "The Fermi level less the substrate's valence edge.", "work_of_separation_J_per_m2": "The energy to part the interface into two relaxed slabs, with the film still strained.", "shortest_distance_across_A": "The shortest distance between an atom of the substrate and one of the film.", "interface_dipole_eV": "How far joining raises the film's levels against the substrate's, from where a common vacuum level puts them.", "standard_errors": "Rough allowances for tied endings, a field in a slab, charge in r²SCAN's bands or a semimetal's gap on the k-mesh. They aren't statistical, and leave out the method's own error."}, "search": ["the learned potential PET-MAD, with D3's dispersion, relaxed 32 placings of 2 pairs of endings, and has a work of separation of 2.07 J/m² for this one", "InGaZnO₄ ends, before relaxing and in one cell of its face, in InGaZnO₄, InGaZnO₄ at 1.7 Å", "TiAlN₂ ends, before relaxing and in one cell of its face, in TiN, AlN at 2.1 Å", "TiAlN₂'s indices are on its ordered cell's axes, and its (001) is the (100) face of its parent rock salt"], "other_endings": ["in the same DFT with TiAlN₂ ending in AlN, TiN at 2.1 Å, which ranks 0.29 J/m² behind: electron barrier −0.50 eV, hole barrier 3.49 eV, dipole −1.23 eV and work of separation 1.93 J/m², with a bare work function of 2.43 eV for TiAlN₂ and Al–O nearest across (its joined cell's furthest atom, of O, moved 0.98 Å; less sure, for charge in r²SCAN's own bands and a negative barrier)", "another pair of endings ties with the first, in this ranking or in the potential's alone, so its values could have come first"], "bonding": "shortest distance across 1.79 Å (Ti–O, the film's atom first); contacts within 1.17 times their covalent radii and 0.7 Å of both atoms' shortest: Ti–O 6.1 per nm² at 1.79–2.02 Å, Ti–In 2.0 per nm² at 2.71–2.75 Å, Ti–Ga 1.0 per nm² at 3.12 Å, Ti–Zn 1.0 per nm² at 3.21 Å", "structure": {"cell_A": [[1.911, 8.574, 0.0], [-11.466, 0.0, 0.0], [0.0, 0.0, 43.2]], "symbols": "Zn In Ga O O O O Zn In Ga O O O O Zn In Ga O O O O Zn In Ga O O O O Zn In Ga O O O O Zn In Ga O O O O Zn In Ga O O O O Zn In Ga O O O O Zn In Ga O O O O Zn In Ga O O O O Zn In Ga O O O O Zn In Ga O O O O Zn In Ga O O O O Zn In Ga O O O O Zn In Ga O O O O Zn In Ga O O O O Zn In Ga O O O O Zn In Ga O O O O Zn In Ga O O O O Zn In Ga O O O O Zn In Ga O O O O Zn In Ga O O O O Al N Ti N Al N Ti N Al N Ti N Al N Ti N Al N Ti N Al N Ti N Al N Ti N Al N Ti N Al N Ti N Al N Ti N Al N Ti N Al N Ti N Al N Ti N Al N Ti N Al N Ti N Al N Ti N Al N Ti N Al N Ti N Al N Ti N Al N Ti N Al N Ti N Al N Ti N Al N Ti N Al N Ti N Al N Ti N Al N Ti N Al N Ti N Al N Ti N Al N Ti N Al N Ti N Al N Ti N Al N Ti N Al N Ti N Al N Ti N Al N Ti N Al N Ti N", "substrate_atoms": 154, "positions_from_the_learned_potential_A": [[-11.1, 0.28, 7.04], [-3.8, 3.44, 6.93], [-2.1, 6.02, 6.95], [-3.95, 5.73, 6.82], [-1.9, 7.83, 6.7], [-1.84, 4.18, 6.68], [0.31, 2.14, 6.79], [-0.9, 8.57, 8.33], [-0.93, 3.05, 8.35], [0.92, 6.09, 8.43], [-0.96, 6.1, 8.49], [1.03, 8.07, 8.31], [-4.85, 4.14, 8.66], [-2.82, 2.0, 8.35], [-9.53, 8.55, 10.1], [-3.82, 2.96, 10.1], [-1.92, 6.05, 10.11], [-3.82, 6.18, 10.08], [-1.86, 8.07, 10.04], [-1.95, 4.1, 10.07], [-0.02, 1.94, 10.08], [-2.87, 0.01, 11.73], [-0.96, 3.03, 11.73], [0.96, 6.06, 11.73], [-0.96, 6.07, 11.73], [0.96, 8.02, 11.73], [-4.78, 4.11, 11.73], [-2.87, 1.97, 11.73], [-0.0, 0.01, 13.39], [-3.82, 3.03, 13.39], [-1.91, 6.06, 13.39], [-3.82, 6.07, 13.39], [-1.91, 8.02, 13.39], [-1.91, 4.11, 13.39], [0.0, 1.97, 13.39], [-2.87, 0.01, 15.04], [-0.96, 3.03, 15.04], [0.96, 6.06, 15.04], [-0.96, 6.07, 15.04], [0.96, 8.02, 15.04], [-4.78, 4.11, 15.04], [-2.87, 1.97, 15.04], [-0.0, 0.01, 16.7], [-3.82, 3.03, 16.7], [-1.91, 6.06, 16.7], [-3.82, 6.07, 16.7], [-1.91, 8.02, 16.7], [-1.91, 4.11, 16.7], [0.0, 1.97, 16.7], [-2.87, 0.01, 18.35], [-0.96, 3.03, 18.35], [0.96, 6.06, 18.35], [-0.96, 6.07, 18.35], [0.96, 8.02, 18.35], [-4.78, 4.11, 18.35], [-2.87, 1.97, 18.35], [-11.42, 0.04, 19.93], [-3.79, 3.09, 19.96], [-1.94, 6.05, 19.98], [-3.85, 6.04, 20.09], [-1.94, 8.03, 20.0], [-1.86, 4.13, 20.11], [-0.01, 2.0, 20.11], [-2.72, 0.04, 21.45], [-0.92, 3.09, 21.79], [1.07, 6.04, 21.73], [-0.88, 6.24, 21.61], [1.02, 8.02, 21.64], [-4.78, 4.02, 21.7], [-2.77, 1.99, 21.55], [-11.41, 0.12, 23.15], [-3.98, 2.65, 23.21], [-1.74, 6.13, 23.24], [-3.45, 5.49, 23.49], [-2.11, 7.93, 23.65], [-0.81, 4.58, 23.72], [-0.91, 1.73, 23.61], [-5.37, 0.28, 7.04], [-9.53, 3.44, 6.93], [-7.84, 6.02, 6.95], [-9.68, 5.73, 6.82], [-7.63, 7.83, 6.7], [-7.58, 4.18, 6.68], [-5.42, 2.14, 6.79], [-6.64, 8.57, 8.33], [-6.66, 3.05, 8.35], [-4.81, 6.09, 8.43], [-6.7, 6.1, 8.49], [-4.71, 8.07, 8.31], [0.88, 4.14, 8.66], [-8.55, 2.0, 8.35], [-3.8, 8.55, 10.1], [-9.55, 2.96, 10.1], [-7.65, 6.05, 10.11], [-9.55, 6.18, 10.08], [-7.6, 8.07, 10.04], [-7.68, 4.1, 10.07], [-5.75, 1.94, 10.08], [-8.6, 0.01, 11.73], [-6.69, 3.03, 11.73], [-4.78, 6.06, 11.73], [-6.69, 6.07, 11.73], [-4.78, 8.02, 11.73], [-10.51, 4.11, 11.73], [-8.6, 1.97, 11.73], [-5.73, 0.01, 13.39], [-9.55, 3.03, 13.39], [-7.64, 6.06, 13.39], [-9.55, 6.07, 13.39], [-7.64, 8.02, 13.39], [-7.64, 4.11, 13.39], [-5.73, 1.97, 13.39], [-8.6, 0.01, 15.04], [-6.69, 3.03, 15.04], [-4.78, 6.06, 15.04], [-6.69, 6.07, 15.04], [-4.78, 8.02, 15.04], [-10.51, 4.11, 15.04], [-8.6, 1.97, 15.04], [-5.73, 0.01, 16.7], [-9.55, 3.03, 16.7], [-7.64, 6.06, 16.7], [-9.55, 6.07, 16.7], [-7.64, 8.02, 16.7], [-7.64, 4.11, 16.7], [-5.73, 1.97, 16.7], [-8.6, 0.01, 18.35], [-6.69, 3.03, 18.35], [-4.78, 6.06, 18.35], [-6.69, 6.07, 18.35], [-4.78, 8.02, 18.35], [-10.51, 4.11, 18.35], [-8.6, 1.97, 18.35], [-3.85, 8.49, 19.99], [-9.56, 3.07, 19.96], [-7.65, 6.03, 19.94], [-9.54, 6.06, 20.02], [-7.63, 8.05, 20.02], [-7.63, 4.07, 20.0], [-5.69, 1.91, 19.95], [-8.48, 0.12, 21.53], [-6.63, 2.96, 21.58], [-4.81, 5.92, 21.94], [-6.72, 5.99, 21.52], [-4.77, 7.87, 21.79], [-10.48, 4.11, 21.67], [-8.56, 2.05, 21.58], [-5.52, 0.49, 22.77], [-9.38, 3.09, 23.3], [-7.51, 6.59, 23.08], [-9.27, 6.17, 23.33], [-7.61, 8.46, 23.25], [-5.96, 6.03, 23.87], [-6.99, 3.23, 23.69], [0.38, 2.71, 36.44], [-1.3, 1.64, 36.52], [-1.29, 1.64, 34.33], [0.38, 2.71, 34.33], [0.38, 2.71, 32.21], [-1.29, 1.64, 32.21], [-1.3, 1.64, 30.09], [0.38, 2.71, 30.13], [0.32, 2.72, 27.95], [-1.3, 1.64, 28.04], [-1.27, 1.67, 25.46], [0.34, 2.7, 26.0], [-2.33, 3.43, 36.44], [-4.0, 2.35, 36.52], [-4.0, 2.35, 34.33], [-2.33, 3.42, 34.33], [-2.33, 3.42, 32.21], [-4.0, 2.35, 32.21], [-4.0, 2.36, 30.1], [-2.33, 3.43, 30.14], [-2.32, 3.45, 27.9], [-4.0, 2.37, 28.0], [-3.99, 2.36, 25.9], [-2.32, 3.46, 25.94], [-5.04, 4.14, 36.44], [-6.71, 3.07, 36.52], [-6.71, 3.07, 34.33], [-5.03, 4.14, 34.33], [-5.03, 4.14, 32.21], [-6.71, 3.07, 32.21], [-6.7, 3.07, 30.09], [-5.03, 4.14, 30.15], [-5.04, 4.16, 27.9], [-6.69, 3.07, 28.04], [-6.73, 3.1, 25.46], [-5.05, 4.16, 25.96], [-7.74, 4.86, 36.44], [-9.42, 3.78, 36.52], [-9.41, 3.78, 34.33], [-7.74, 4.85, 34.33], [-7.74, 4.85, 32.21], [-9.41, 3.78, 32.21], [-9.41, 3.78, 30.1], [-7.74, 4.85, 30.12], [-7.7, 4.82, 27.94], [-9.42, 3.77, 28.03], [-9.44, 3.77, 25.97], [-7.76, 4.85, 25.97], [1.65, 8.43, 36.44], [-0.02, 7.36, 36.52], [-0.02, 7.35, 34.33], [1.65, 8.43, 34.33], [1.65, 8.43, 32.21], [-0.02, 7.35, 32.21], [-0.02, 7.36, 30.09], [1.65, 8.43, 30.11], [1.64, 8.47, 27.95], [-0.03, 7.36, 27.98], [-0.02, 7.36, 25.96], [1.65, 8.43, 25.83], [-2.97, 0.57, 36.44], [-2.73, 8.07, 36.52], [-2.72, 8.07, 34.33], [-2.96, 0.57, 34.33], [-2.96, 0.57, 32.21], [-2.72, 8.07, 32.21], [-2.72, 8.07, 30.08], [-2.97, 0.57, 30.13], [-2.97, 0.59, 27.93], [-2.72, 8.08, 27.99], [-2.68, 8.09, 25.57], [-2.94, 0.59, 25.99], [-5.67, 1.28, 36.44], [-7.35, 0.21, 36.52], [-7.34, 0.21, 34.33], [-5.67, 1.28, 34.33], [-5.67, 1.28, 32.21], [-7.34, 0.21, 32.21], [-7.34, 0.21, 30.09], [-5.67, 1.28, 30.12], [-5.66, 1.3, 27.92], [-7.32, 0.21, 27.98], [-7.34, 0.21, 25.94], [-5.67, 1.29, 25.87], [-8.38, 2.0, 36.44], [-10.05, 0.93, 36.52], [-10.05, 0.92, 34.33], [-8.38, 2.0, 34.33], [-8.38, 2.0, 32.21], [-10.05, 0.92, 32.21], [-10.05, 0.92, 30.09], [-8.38, 1.99, 30.12], [-8.35, 2.02, 27.96], [-10.06, 0.92, 27.97], [-10.03, 0.92, 25.89], [-8.35, 1.99, 26.0], [1.02, 5.57, 36.44], [-0.66, 4.5, 36.52], [-0.65, 4.5, 34.33], [1.02, 5.57, 34.33], [1.02, 5.57, 32.21], [-0.65, 4.5, 32.21], [-0.66, 4.5, 30.09], [1.01, 5.57, 30.12], [0.99, 5.54, 27.97], [-0.68, 4.51, 28.03], [-0.66, 4.48, 25.59], [0.99, 5.55, 26.01], [-1.69, 6.29, 36.44], [-3.37, 5.21, 36.52], [-3.36, 5.21, 34.33], [-1.69, 6.28, 34.33], [-1.69, 6.28, 32.21], [-3.36, 5.21, 32.21], [-3.36, 5.22, 30.09], [-1.69, 6.28, 30.13], [-1.73, 6.25, 27.89], [-3.37, 5.21, 28.02], [-3.42, 5.22, 25.45], [-1.72, 6.27, 25.88], [-4.4, 7.0, 36.44], [-6.07, 5.93, 36.52], [-6.07, 5.93, 34.33], [-4.4, 7.0, 34.33], [-4.4, 7.0, 32.21], [-6.07, 5.93, 32.21], [-6.07, 5.92, 30.09], [-4.4, 7.0, 30.13], [-4.36, 6.96, 27.9], [-6.06, 5.93, 28.02], [-6.08, 5.94, 25.69], [-4.35, 7.01, 25.95], [-7.11, 7.71, 36.44], [-8.78, 6.64, 36.52], [-8.78, 6.64, 34.33], [-7.1, 7.71, 34.33], [-7.1, 7.71, 32.21], [-8.78, 6.64, 32.21], [-8.78, 6.64, 30.08], [-7.1, 7.71, 30.11], [-7.1, 7.68, 27.96], [-8.8, 6.65, 27.98], [-8.81, 6.61, 25.89], [-7.12, 7.7, 26.0]], "relaxed_positions_A": [[-11.1, 0.28, 7.04], [-3.8, 3.44, 6.93], [-2.1, 6.02, 6.95], [-3.95, 5.73, 6.82], [-1.9, 7.83, 6.7], [-1.84, 4.18, 6.68], [0.31, 2.14, 6.79], [-0.9, 8.57, 8.33], [-0.93, 3.05, 8.35], [0.92, 6.09, 8.43], [-0.96, 6.1, 8.49], [1.03, 8.07, 8.31], [-4.85, 4.14, 8.66], [-2.82, 2.0, 8.35], [-9.53, 8.55, 10.1], [-3.82, 2.96, 10.1], [-1.92, 6.05, 10.11], [-3.82, 6.18, 10.08], [-1.86, 8.07, 10.04], [-1.95, 4.1, 10.07], [-0.02, 1.94, 10.08], [-2.87, 0.01, 11.73], [-0.96, 3.03, 11.73], [0.96, 6.06, 11.73], [-0.96, 6.07, 11.73], [0.96, 8.02, 11.73], [-4.78, 4.11, 11.73], [-2.87, 1.97, 11.73], [0.0, 0.01, 13.39], [-3.82, 3.03, 13.39], [-1.91, 6.06, 13.39], [-3.82, 6.07, 13.39], [-1.91, 8.02, 13.39], [-1.91, 4.11, 13.39], [0.0, 1.97, 13.39], [-2.87, 0.01, 15.04], [-0.96, 3.03, 15.04], [0.96, 6.06, 15.04], [-0.96, 6.07, 15.04], [0.96, 8.02, 15.04], [-4.78, 4.11, 15.04], [-2.87, 1.97, 15.04], [0.0, 0.01, 16.7], [-3.82, 3.03, 16.7], [-1.91, 6.06, 16.7], [-3.82, 6.07, 16.7], [-1.91, 8.02, 16.7], [-1.91, 4.11, 16.7], [0.0, 1.97, 16.7], [-2.87, 0.01, 18.35], [-0.96, 3.03, 18.35], [0.96, 6.06, 18.35], [-0.96, 6.07, 18.35], [0.96, 8.02, 18.35], [-4.78, 4.11, 18.35], [-2.87, 1.97, 18.35], [-11.42, 0.05, 19.94], [-3.8, 3.09, 19.97], [-1.96, 6.05, 19.98], [-3.84, 6.06, 20.04], [-1.93, 8.04, 20.0], [-1.86, 4.12, 20.09], [-0.01, 2.0, 20.09], [-2.74, 0.07, 21.46], [-0.92, 3.09, 21.8], [1.06, 6.05, 21.71], [-0.89, 6.22, 21.58], [0.99, 8.02, 21.62], [-4.8, 4.04, 21.68], [-2.78, 2.01, 21.56], [-11.44, 0.06, 23.16], [-4.02, 2.65, 23.22], [-1.75, 6.14, 23.21], [-3.47, 5.52, 23.47], [-2.07, 7.92, 23.66], [-0.87, 4.57, 23.71], [-0.88, 1.71, 23.6], [-5.37, 0.28, 7.04], [-9.53, 3.44, 6.93], [-7.84, 6.02, 6.95], [-9.68, 5.73, 6.82], [-7.63, 7.83, 6.7], [-7.58, 4.18, 6.68], [-5.42, 2.14, 6.79], [-6.64, 8.57, 8.33], [-6.66, 3.05, 8.35], [-4.81, 6.09, 8.43], [-6.7, 6.1, 8.49], [-4.71, 8.07, 8.31], [0.88, 4.14, 8.66], [-8.55, 2.0, 8.35], [-3.8, 8.55, 10.1], [-9.55, 2.96, 10.1], [-7.65, 6.05, 10.11], [-9.55, 6.18, 10.08], [-7.6, 8.07, 10.04], [-7.68, 4.1, 10.07], [-5.75, 1.94, 10.08], [-8.6, 0.01, 11.73], [-6.69, 3.03, 11.73], [-4.78, 6.06, 11.73], [-6.69, 6.07, 11.73], [-4.78, 8.02, 11.73], [-10.51, 4.11, 11.73], [-8.6, 1.97, 11.73], [-5.73, 0.01, 13.39], [-9.55, 3.03, 13.39], [-7.64, 6.06, 13.39], [-9.55, 6.07, 13.39], [-7.64, 8.02, 13.39], [-7.64, 4.11, 13.39], [-5.73, 1.97, 13.39], [-8.6, 0.01, 15.04], [-6.69, 3.03, 15.04], [-4.78, 6.06, 15.04], [-6.69, 6.07, 15.04], [-4.78, 8.02, 15.04], [-10.51, 4.11, 15.04], [-8.6, 1.97, 15.04], [-5.73, 0.01, 16.7], [-9.55, 3.03, 16.7], [-7.64, 6.06, 16.7], [-9.55, 6.07, 16.7], [-7.64, 8.02, 16.7], [-7.64, 4.11, 16.7], [-5.73, 1.97, 16.7], [-8.6, 0.01, 18.35], [-6.69, 3.03, 18.35], [-4.78, 6.06, 18.35], [-6.69, 6.07, 18.35], [-4.78, 8.02, 18.35], [-10.51, 4.11, 18.35], [-8.6, 1.97, 18.35], [-3.86, 8.47, 20.02], [-9.56, 3.06, 19.97], [-7.65, 6.03, 19.95], [-9.54, 6.06, 19.99], [-7.63, 8.05, 20.01], [-7.62, 4.06, 20.01], [-5.69, 1.9, 19.93], [-8.49, 0.1, 21.56], [-6.62, 2.89, 21.59], [-4.87, 5.91, 22.05], [-6.76, 6.02, 21.55], [-4.77, 7.84, 21.8], [-10.49, 4.12, 21.64], [-8.58, 2.04, 21.59], [-5.54, 0.45, 22.82], [-9.39, 3.1, 23.29], [-7.54, 6.59, 23.12], [-9.32, 6.2, 23.3], [-7.63, 8.46, 23.26], [-5.98, 6.03, 23.88], [-7.01, 3.27, 23.68], [0.38, 2.71, 36.53], [-1.29, 1.64, 36.61], [-1.29, 1.64, 34.42], [0.38, 2.71, 34.41], [0.38, 2.71, 32.3], [-1.29, 1.64, 32.3], [-1.29, 1.64, 30.16], [0.38, 2.71, 30.19], [0.31, 2.72, 27.98], [-1.3, 1.63, 28.09], [-1.27, 1.65, 25.41], [0.33, 2.7, 26.03], [-2.33, 3.43, 36.53], [-4.0, 2.36, 36.61], [-4.0, 2.35, 34.42], [-2.32, 3.43, 34.41], [-2.32, 3.43, 32.3], [-4.0, 2.35, 32.3], [-4.0, 2.36, 30.15], [-2.33, 3.43, 30.22], [-2.31, 3.46, 27.94], [-3.99, 2.37, 28.06], [-3.97, 2.37, 25.92], [-2.3, 3.46, 25.99], [-5.03, 4.14, 36.53], [-6.71, 3.07, 36.61], [-6.7, 3.07, 34.42], [-5.03, 4.14, 34.41], [-5.03, 4.14, 32.3], [-6.7, 3.07, 32.3], [-6.7, 3.07, 30.16], [-5.03, 4.14, 30.22], [-5.03, 4.16, 27.94], [-6.69, 3.07, 28.08], [-6.72, 3.1, 25.43], [-5.05, 4.16, 25.99], [-7.74, 4.86, 36.53], [-9.42, 3.78, 36.61], [-9.41, 3.78, 34.42], [-7.74, 4.85, 34.41], [-7.74, 4.85, 32.3], [-9.41, 3.78, 32.3], [-9.41, 3.77, 30.15], [-7.74, 4.86, 30.18], [-7.69, 4.81, 27.98], [-9.42, 3.77, 28.07], [-9.43, 3.76, 25.96], [-7.76, 4.84, 25.99], [1.66, 8.43, 36.53], [-0.02, 7.36, 36.61], [-0.02, 7.36, 34.42], [1.66, 8.43, 34.41], [1.66, 8.43, 32.3], [-0.02, 7.36, 32.3], [-0.03, 7.36, 30.14], [1.65, 8.43, 30.18], [1.63, 8.48, 28.02], [-0.02, 7.36, 28.03], [-0.03, 7.36, 26.0], [1.65, 8.41, 25.8], [-2.96, 0.57, 36.53], [-2.73, 8.07, 36.61], [-2.72, 8.07, 34.42], [-2.96, 0.57, 34.41], [-2.96, 0.57, 32.3], [-2.72, 8.07, 32.3], [-2.72, 8.06, 30.13], [-2.97, 0.57, 30.2], [-2.97, 0.6, 27.97], [-2.71, 8.08, 28.03], [-2.68, 8.08, 25.58], [-2.94, 0.6, 26.0], [-5.67, 1.29, 36.53], [-7.35, 0.21, 36.61], [-7.34, 0.21, 34.42], [-5.67, 1.28, 34.41], [-5.67, 1.28, 32.3], [-7.34, 0.21, 32.3], [-7.33, 0.21, 30.13], [-5.66, 1.28, 30.19], [-5.66, 1.31, 27.96], [-7.32, 0.21, 28.03], [-7.33, 0.21, 25.98], [-5.65, 1.3, 25.92], [-8.38, 2.0, 36.53], [-10.05, 0.93, 36.61], [-10.05, 0.93, 34.42], [-8.38, 2.0, 34.41], [-8.38, 2.0, 32.3], [-10.05, 0.93, 32.3], [-10.05, 0.93, 30.14], [-8.37, 1.99, 30.18], [-8.34, 2.02, 28.0], [-10.05, 0.91, 28.01], [-10.03, 0.91, 25.92], [-8.34, 1.99, 26.01], [1.02, 5.57, 36.53], [-0.66, 4.5, 36.61], [-0.65, 4.5, 34.42], [1.02, 5.57, 34.41], [1.02, 5.57, 32.3], [-0.65, 4.5, 32.3], [-0.66, 4.5, 30.17], [1.02, 5.57, 30.19], [0.99, 5.53, 28.03], [-0.67, 4.51, 28.08], [-0.66, 4.48, 25.57], [0.98, 5.54, 26.04], [-1.69, 6.29, 36.53], [-3.36, 5.21, 36.61], [-3.36, 5.21, 34.42], [-1.69, 6.28, 34.41], [-1.69, 6.28, 32.3], [-3.36, 5.21, 32.3], [-3.36, 5.22, 30.16], [-1.69, 6.28, 30.21], [-1.73, 6.24, 27.92], [-3.36, 5.2, 28.07], [-3.44, 5.2, 25.41], [-1.71, 6.25, 25.9], [-4.4, 7.0, 36.53], [-6.07, 5.93, 36.61], [-6.07, 5.93, 34.42], [-4.4, 7.0, 34.41], [-4.39, 7.0, 32.3], [-6.07, 5.93, 32.3], [-6.06, 5.92, 30.16], [-4.39, 7.0, 30.2], [-4.35, 6.95, 27.94], [-6.06, 5.93, 28.05], [-6.07, 5.95, 25.72], [-4.35, 7.0, 25.96], [-7.1, 7.72, 36.53], [-8.78, 6.64, 36.61], [-8.77, 6.64, 34.42], [-7.1, 7.71, 34.41], [-7.1, 7.71, 32.3], [-8.77, 6.64, 32.3], [-8.78, 6.64, 30.14], [-7.1, 7.71, 30.17], [-7.09, 7.67, 28.02], [-8.8, 6.65, 28.03], [-8.82, 6.62, 25.96], [-7.11, 7.7, 26.02]], "largest_force_eV_per_A": 0.054}, "notes_on_the_results": {"warnings": ["The Fermi level has reached r²SCAN's own conduction band, whose carriers hold it back, so the barriers are less sure. The edges are read just behind the relaxed atoms.", "A negative barrier's size isn't reliable, since the edges were corrected after the charge had settled, and the k-mesh misses the band's extremum. It means that there is little or no barrier, and that the other is about the gap.", "The joined cell has rearranged, moving an atom of O in InGaZnO₄ by 2.6 Å, and another search could end elsewhere.", "The crystals have begun to react or mix, and the values include that. These atoms have lost at least half of their shortest bonds to their own crystal, and are bonded to the other: 1 In of InGaZnO₄ (from O to Ti)."]}, "run_times": ["structure search with the learned potential PET-MAD and D3 (298 atoms): 942 s on 16 vCPUs (AMD EPYC).", "r²SCAN+rVV10 potentials and edges of a bulk crystal in our DFT code (7 atoms): 7 s on 16 vCPUs (AMD EPYC).", "HSE06 band edges of a bulk crystal in our DFT code (7 atoms): 10 s on 16 vCPUs (AMD EPYC).", "r²SCAN+rVV10 relaxation of a slab in our DFT code, 4 runs (144 to 298 atoms): 112 to 752 s each on 16 vCPUs (AMD EPYC, Intel Xeon).", "r²SCAN+rVV10 single point of a slab in our DFT code, 2 runs (298 atoms): 465 to 577 s each on 60 vCPUs (Intel Xeon).", "r²SCAN+rVV10 single point of a slab in our DFT code, 3 runs (144 to 154 atoms): 130 to 211 s each on 16 vCPUs (AMD EPYC, Intel Xeon).", "r²SCAN+rVV10 relaxation of a slab in our DFT code (144 atoms): 249 s on 16 vCPUs (AMD EPYC)."]}